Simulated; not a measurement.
{"property": "nucleation of a metal on a surface: a small cluster, flat against heaped", "metal": "W", "atoms": 4, "substrate": "Ti(0001)", "series": ["W clusters on Ti(0001), by the number of atoms", "Clusters of 4 atoms on Ti(0001), by the metal", "Clusters of 4 W atoms, by the substrate"], "slab": "The slab was cut from the bulk crystal, and its lowest 32 atoms are held. Its cell has 64 atoms.", "method": "Plane-wave PAW DFT, with a dipole correction, a 3×3 k-mesh and 0.15 eV of Gaussian smearing, from which the energies are extrapolated to none. PBEsol (cutoff 420 eV) chose the structures. r²SCAN+rVV10 (450 eV) and RPBE (420 eV) relaxed those again wherever they give a value, with no wider search. Each of these has its own lattice constant, with r²SCAN+rVV10's c/a. In the DFT code each final energy had a search for lower electronic states with collinear spins, which doesn't try every magnetic order. There is no spin–orbit, zero-point or thermal term, and no vibrations were calculated. The free atom is in each method's lowest state, which needn't be the real atom's.", "search": "The learned potentials PET-MAD-S v1.6.0 and PET-OMat-S v1.0.0 (with D3) relaxed 200 random, grown and altered starts, and any that split or came within 4.3 Å of its periodic image was dropped. PBEsol at 420 eV on a 2×2 k-mesh shifted off Γ began to relax 10 of their low structures, and went on with 2, of which 2 had the full settings. A potential also chose some of the relaxations' steps, but every structure here ends on DFT's own forces (at most 0.06 eV/Å, or 0.08 in the other relaxed methods).", "definitions": "A cluster is heaped if an atom sits on top of others, or stands over 1.2 Å above one and clearly further from the slab, so an upright one counts. Any other is called flat, and can be tilted, puckered or even three-dimensional. Either may be a saddle. One under which a bond of the slab has parted counts apart, as reacted. Reactions, alloying and defects weren't searched for. But for their difference, the energies are of the lower of flat and heaped, and a positive binding is a gain.", "known_errors": "This method missed our own marks against measurements. In r²SCAN+rVV10, dimers' binding on metals had a median error of 47% (0.09 eV; always guessing the measured median gives 34%), too strong in 6 of 14, with the right sign in 10 of 11 changes over 0.1 eV. Lone atoms' binding, nearly all on metals, had a median error of 26% (0.53 eV; always guessing the measured median gives 15%), too strong in 21 of 26, with the right sign in 48 of 62 changes over 0.1 eV. Whether the flat cluster of six is the lower gave the observed wetting in 50 of 59 pairs, and wrongly said 'wets' in 9 and 'does not wet' in 0, while guessing that metals alone are wetted gets 50. No nitride, silica or passivated face was among these. A search of twice the effort from another seed, on 25 random pairs of this sort, ended over 0.1 eV lower for 8 of 129 structures and as much higher for 1 (by at most 1.2 eV, or 11% of that one's binding against free atoms). It found 6 forms that the first hadn't, and missed 3. With a denser mesh (and a metal one layer thicker) or a wider sheet, the binding per atom of 12 clusters of four against free atoms moved by at most 0.09 eV (2%). Heaped less flat moved by at most 0.11 eV (10% of its mean size), but for one case whose new search missed the lowest heap, by 2.0 eV.", "doubts": ["Some of these results are doubtful; see the notes after them."], "energies_eV": {"heaped less flat, for the whole cluster (positive if flat is lower)": {"PBEsol": 1.72, "r²SCAN+rVV10": 1.57, "RPBE": 1.51}, "binding per atom, against lone adatoms": {"PBEsol": 0.9, "r²SCAN+rVV10": 1.1, "RPBE": 0.9}, "binding of the last atom, against a lone adatom": {"PBEsol": 1.28, "r²SCAN+rVV10": 1.54, "RPBE": 1.3}, "energy per atom over the bulk metal": {"PBEsol": 1.44, "r²SCAN+rVV10": 1.77, "RPBE": 1.35}, "binding per atom, against free atoms": {"PBEsol": 7.7, "r²SCAN+rVV10": 6.59, "RPBE": 6.3}, "binding against two clusters, of 2 and 2 atoms": {"PBEsol": 1.56, "r²SCAN+rVV10": 2.24, "RPBE": 1.8}}, "agreement_on_the_sign": {"heaped less flat, for the whole cluster (positive if flat is lower)": "all 3 methods agree", "binding per atom, against lone adatoms": "all 3 methods agree"}, "structures_in_PBEsol": {"surface_cell_ang": [[11.6, 0.0], [5.8, 10.05]], "flat": {"shape": "planar", "raised_atoms": 0, "distances_between_neighbours_ang": [2.49, 2.49, 2.5, 2.5, 2.97], "each_atom's_nearest_in_the_slab_ang": ["Ti 2.55, Ti 2.59", "Ti 2.47, Ti 2.47", "Ti 2.46, Ti 2.47", "Ti 2.55, Ti 2.59"], "heights_over_the_clean_slab's_highest_atom_but_H_ang": [1.92, 2.0, 2.05, 1.92], "largest_move_of_a_slab_atom_but_H_ang": 0.23, "atoms'_Hirshfeld_moments_muB": [0.0, 0.0, 0.0, 0.0], "moment_of_the_cell_muB": 12.1, "work_function_eV": 4.11, "binding_within_the_cluster_lifted_off_and_frozen_eV": 15.23, "binding_of_that_frozen_cluster_to_the_slab_eV": 15.58, "distance_to_its_periodic_image_ang": 8.4, "atoms_from_its_middle_ang": ["W -0.74 1.29 -0.05", "W 1.73 1.00 0.02", "W -1.73 -1.00 0.08", "W 0.74 -1.29 -0.05"], "nearest_slab_atoms_ang": ["Ti -2.83 0.07 -1.85", "Ti -1.36 -2.49 -1.85", "Ti 1.27 2.43 -1.93", "Ti 2.74 -0.12 -1.93", "Ti -0.08 -0.05 -2.12", "Ti -1.56 2.60 -2.12", "Ti 1.48 -2.66 -2.12", "Ti 4.17 2.40 -1.88"]}, "heaped": {"shape": "three-dimensional", "raised_atoms": 1, "distances_between_neighbours_ang": [2.38, 2.39, 2.39, 2.83, 2.84, 2.88], "each_atom's_nearest_in_the_slab_ang": ["Ti 2.49, Ti 2.63, Ti 2.82, Ti 2.84", "Ti 2.49, Ti 2.64, Ti 2.80", "Ti 2.50, Ti 2.65, Ti 2.84, Ti 2.86", "Ti 3.80"], "heights_over_the_clean_slab's_highest_atom_but_H_ang": [1.85, 1.85, 1.87, 3.59], "largest_move_of_a_slab_atom_but_H_ang": 0.36, "atoms'_Hirshfeld_moments_muB": [0.0, 0.0, 0.0, 0.0], "moment_of_the_cell_muB": 13.3, "work_function_eV": 4.13, "binding_within_the_cluster_lifted_off_and_frozen_eV": 15.25, "binding_of_that_frozen_cluster_to_the_slab_eV": 13.84, "distance_to_its_periodic_image_ang": 9.2, "atoms_from_its_middle_ang": ["W 0.84 -1.42 -0.44", "W 0.77 1.46 -0.44", "W -1.63 -0.03 -0.42", "W 0.02 0.00 1.30"], "nearest_slab_atoms_ang": ["Ti 1.44 2.54 -2.58", "Ti 1.47 -2.54 -2.57", "Ti -2.92 -0.03 -2.56", "Ti 0.01 -0.01 -2.50", "Ti -1.39 2.36 -1.98", "Ti 2.72 0.01 -1.98", "Ti -1.35 -2.38 -1.98"]}}, "lone_adatom": {"binding_against_the_free_atom_eV": {"PBEsol": 6.8, "r²SCAN+rVV10": 5.48, "RPBE": 5.4}, "in_PBEsol": {"each_atom's_nearest_in_the_slab_ang": ["Ti 2.37, Ti 2.38, Ti 2.51"], "heights_over_the_clean_slab's_highest_atom_but_H_ang": [1.54], "largest_move_of_a_slab_atom_but_H_ang": 0.31, "atoms'_Hirshfeld_moments_muB": [0.0], "moment_of_the_cell_muB": 12.5, "work_function_eV": 4.33}}, "free_atom's_unpaired_electrons": {"PBEsol": 6.0, "r²SCAN+rVV10": 6.0, "RPBE": 6.0}, "bulk_metal_cohesive_energy_eV": {"PBEsol": 9.14, "r²SCAN+rVV10": 8.35, "RPBE": 7.65}, "clean_slab_in_PBEsol": {"work_function_eV": 4.47}, "other_runs": "Those of the lone adatom, the clean slab and the other references are in this pair's record of two atoms, and each smaller cluster's in its own.", "notes_on_the_results": {"doubts": ["Under the lone adatom, the slab's own moment changed by -5 μB in PBEsol.", "With 3 W a reacted structure lies lower in PBEsol, so the intact ones that the energies use are only metastable.", "The program questioned the state or energy of the lone adatom in PBEsol (unconfirmed_state), the flat cluster of 3 in PBEsol (unconfirmed_state), the flat cluster in PBEsol (unconfirmed_state), the heaped cluster in PBEsol (unconfirmed_state) and the clean slab in PBEsol (unconfirmed_state).", "The clean slab is magnetic in PBEsol, r²SCAN+rVV10 and RPBE, which may be an artefact, and the energies there include whatever of that magnetism the metal quenches."]}, "run_times": ["search for a cluster's structures on the learned potential PET-MAD-S v1.6.0 (68 atoms): 246 s on 8 vCPUs (AMD EPYC).", "search for a cluster's structures on the learned potential PET-OMat-S v1.0.0 (68 atoms): 243 s on 8 vCPUs (AMD EPYC).", "PBEsol points of a first look at a cluster (first steps chosen on PET-MAD-S v1.6.0, corrected to them), in the DFT code, 5 runs (68 atoms): 251 to 403 s each on 8 vCPUs (AMD EPYC, Intel Xeon).", "PBEsol points of a first look at a cluster (first steps chosen on PET-OMat-S v1.0.0, corrected to them), in the DFT code, 5 runs (68 atoms): 248 to 457 s each on 8 vCPUs (AMD EPYC, Intel Xeon).", "PBEsol points that relax a cluster (first steps chosen on PET-MAD-S v1.6.0, corrected to them), in the DFT code (68 atoms): 1,463 s on 8 vCPUs (Intel Xeon).", "PBEsol points that relax a cluster, with the search for lower states (first steps chosen on PET-OMat-S v1.0.0, corrected to them), in the DFT code (68 atoms): 2,218 s on 16 vCPUs (Intel Xeon 6975P-C).", "PBEsol points that relax a cluster, with the search for lower states (first steps chosen on PET-MAD-S v1.6.0, corrected to them), in the DFT code (68 atoms): 3,092 s on 16 vCPUs (Intel Xeon).", "r²SCAN+rVV10 points that relax a cluster, with the search for lower states (first steps chosen on PET-OMat-S v1.0.0, corrected to them), in the DFT code (68 atoms): 782 s on 16 vCPUs (Intel Xeon).", "RPBE points that relax a cluster, with the search for lower states (first steps chosen on PET-OMat-S v1.0.0, corrected to them), in the DFT code (68 atoms): 473 s on 16 vCPUs (AMD EPYC).", "PBEsol single points of a cluster lifted off its slab, with the search for lower states, in the DFT code, 2 runs (4 atoms): 42 to 45 s each on 8 vCPUs (AMD EPYC, AMD EPYC 9755).", "r²SCAN+rVV10 points that relax a cluster, with the search for lower states (first steps chosen on PET-MAD-S v1.6.0, corrected to them), in the DFT code (68 atoms): 1,888 s on 16 vCPUs (AMD EPYC 9755).", "RPBE points that relax a cluster, with the search for lower states (first steps chosen on PET-MAD-S v1.6.0, corrected to them), in the DFT code (68 atoms): 520 s on 16 vCPUs (AMD EPYC)."]}